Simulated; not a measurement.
{"series": "The 180° wall on (21-30), an IDB* with a kink every 2½ cells, whose step moves those kinks, in GaN, on its own relaxed lattice, with a defect at (0.333, 0.667, 0) and (−0.333, 0.333, 0) of the non-polar parent's cell, in a supercell of 216 sites", "what_changes": "the defect", "about": "These values are gathered from the members' own records, and the series may have further members that aren't given here. A pair of members is compared in the methods that have both. The methods disagree on it if two put it in opposite orders, each by more than any stated margin, and it's otherwise too close to tell if one is within that margin. Signs are counted likewise. A percentage is null where the mean size is within the margin. Agreement between methods doesn't show that they're right.", "quantities": [{"quantity": "the defect's binding energy to the wall, in eV", "methods_and_checks": ["Plane-wave PAW DFT at 0 K in the DFT code. The structures are r²SCAN+rVV10's, and the other methods are single points on those, scaled to their own lattices. No measured binding energy was found. In cells of 1.5 to 2.25 times the area, those of 54 cases in wurtzites changed on average by 7% of their mean size (one more took another form), three in PbTiO₃ by 27% and nine in HfO₂ by 23%."], "members": [{"member": "Mg in place of Ga paired with O in place of N, neutral", "r²SCAN+rVV10": 0.252, "r²SCAN": 0.243, "PBEsol": 0.239, "LDA": 0.258, "HSE06": 0.243}, {"member": "Sc in place of Ga paired with O in place of N, with a charge of +1", "r²SCAN+rVV10": 0.29, "r²SCAN": 0.275, "PBEsol": 0.278, "LDA": 0.301, "HSE06": 0.269}, {"member": "Sc in place of Ga paired with a vacancy of N, with a charge of +1", "r²SCAN+rVV10": 0.486, "r²SCAN": 0.463, "PBEsol": 0.452, "LDA": 0.486, "HSE06": 0.448}, {"member": "a vacancy of Ga paired with O in place of N, with a charge of −2", "r²SCAN+rVV10": 0.602, "r²SCAN": 0.583, "PBEsol": 0.579, "LDA": 0.612, "HSE06": 0.589}], "agreement": {"margin": 0.02, "all methods": {"on_each_member's_sign": {"agree": 4, "disagree": 0}, "on_each_pair's_order": {"agree": 6, "disagree": 0}}, "r²SCAN against r²SCAN+rVV10": {"on_each_member's_sign": {"agree": 4, "disagree": 0}, "on_each_pair's_order": {"agree": 6, "disagree": 0}, "mean_difference": -0.0165, "mean_absolute_difference_as_percent_of_the_mean_size": 4.0, "mean_absolute_difference_in_changes_between_members_as_percent_of_their_mean_size": 3.7}, "PBEsol against r²SCAN+rVV10": {"on_each_member's_sign": {"agree": 4, "disagree": 0}, "on_each_pair's_order": {"agree": 6, "disagree": 0}, "mean_difference": -0.0205, "mean_absolute_difference_as_percent_of_the_mean_size": 5.0, "mean_absolute_difference_in_changes_between_members_as_percent_of_their_mean_size": 6.1}, "LDA against r²SCAN+rVV10": {"on_each_member's_sign": {"agree": 4, "disagree": 0}, "on_each_pair's_order": {"agree": 6, "disagree": 0}, "mean_difference": 0.00675, "mean_absolute_difference_as_percent_of_the_mean_size": 1.7, "mean_absolute_difference_in_changes_between_members_as_percent_of_their_mean_size": 3.0}, "HSE06 against r²SCAN+rVV10": {"on_each_member's_sign": {"agree": 4, "disagree": 0}, "on_each_pair's_order": {"agree": 6, "disagree": 0}, "mean_difference": -0.0202, "mean_absolute_difference_as_percent_of_the_mean_size": 5.0, "mean_absolute_difference_in_changes_between_members_as_percent_of_their_mean_size": 7.6}}}, {"quantity": "the highest climb to pass the defect, in the harder direction, less the clean wall's barrier, in eV", "methods_and_checks": ["Plane-wave PAW DFT at 0 K in the DFT code. The structures are r²SCAN+rVV10's, and the other methods are single points on those, scaled to their own lattices. These barriers are for a periodic cell, and none has been checked against a measurement. In AlN eight defects' effects on one changed by 100% of their mean size, on average, in a cell of twice the area."], "members": [{"member": "Mg in place of Ga paired with O in place of N, neutral", "r²SCAN+rVV10": 0.309, "r²SCAN": 0.3, "PBEsol": 0.298, "LDA": 0.318, "HSE06": 0.303}, {"member": "Sc in place of Ga paired with O in place of N, with a charge of +1", "r²SCAN+rVV10": 0.329, "r²SCAN": 0.314, "PBEsol": 0.315, "LDA": 0.337, "HSE06": 0.313}, {"member": "Sc in place of Ga paired with a vacancy of N, with a charge of +1", "r²SCAN+rVV10": 0.488, "r²SCAN": 0.467, "PBEsol": 0.453, "LDA": 0.486, "HSE06": 0.452}, {"member": "a vacancy of Ga paired with O in place of N, with a charge of −2", "r²SCAN+rVV10": 0.767, "r²SCAN": 0.755, "PBEsol": 0.741, "LDA": 0.782, "HSE06": 0.77}], "agreement": {"margin": 0.02, "all methods": {"on_each_member's_sign": {"agree": 4, "disagree": 0}, "on_each_pair's_order": {"agree": 5, "disagree": 0, "too_close_to_tell": 1}}, "r²SCAN against r²SCAN+rVV10": {"on_each_member's_sign": {"agree": 4, "disagree": 0}, "on_each_pair's_order": {"agree": 5, "disagree": 0, "too_close_to_tell": 1}, "mean_difference": -0.0142, "mean_absolute_difference_as_percent_of_the_mean_size": 3.0, "mean_absolute_difference_in_changes_between_members_as_percent_of_their_mean_size": 2.5}, "PBEsol against r²SCAN+rVV10": {"on_each_member's_sign": {"agree": 4, "disagree": 0}, "on_each_pair's_order": {"agree": 5, "disagree": 0, "too_close_to_tell": 1}, "mean_difference": -0.0215, "mean_absolute_difference_as_percent_of_the_mean_size": 4.5, "mean_absolute_difference_in_changes_between_members_as_percent_of_their_mean_size": 5.5}, "LDA against r²SCAN+rVV10": {"on_each_member's_sign": {"agree": 4, "disagree": 0}, "on_each_pair's_order": {"agree": 5, "disagree": 0, "too_close_to_tell": 1}, "mean_difference": 0.0075, "mean_absolute_difference_as_percent_of_the_mean_size": 1.8, "mean_absolute_difference_in_changes_between_members_as_percent_of_their_mean_size": 3.4}, "HSE06 against r²SCAN+rVV10": {"on_each_member's_sign": {"agree": 4, "disagree": 0}, "on_each_pair's_order": {"agree": 5, "disagree": 0, "too_close_to_tell": 1}, "mean_difference": -0.0137, "mean_absolute_difference_as_percent_of_the_mean_size": 3.2, "mean_absolute_difference_in_changes_between_members_as_percent_of_their_mean_size": 8.3}}}]}